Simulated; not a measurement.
{"material": "I4/mcm Zr₂Ni(110) on P-31m SrSb₂O₆(11-20)", "family": "metals on semiconductors and insulators", "design": {"substrate": "SrSb2O6", "film": "Zr2Ni", "fit": 1}, "method": "One abrupt interface between two stoichiometric slabs in vacuum, at 0 K, with the film strained to the substrate. Indices are on the axes of each space group's standard setting. Each crystal was relaxed beforehand in r²SCAN+rVV10 in VASP. The learned potential PET-MAD ranked its faces and endings, and with D3 chose the arrangement, and but for magnetic metals and some other magnets set the film's thinning and inner displacements and each slab's far face, which DFT holds as they are. r²SCAN+rVV10 in our DFT code (PAW, 480 eV, dipole correction) relaxed up to 6 Å on each side of the interface, and the same atoms of each slab alone, for up to three pairs of endings. The values are those of the pair with the highest work of separation less the cost of its two cuts, which is the potential's less what the bare slabs gain in DFT. Band edges are those of the unstrained bulk crystals in HSE06, plus any spin–orbit shift from r²SCAN in VASP, lined up by the atoms' potentials in each slab's middle, and followed to the interface along any field there.", "check_against_measurements": {"summary": "The barriers were compared with published measurements on 249 pairs, whatever face was measured and with a pair's two barriers related by its measured gap, and were 0.45 eV off for electrons and 0.53 for holes (root mean square), with the largest misses on wide gaps. Their differences between two substrates under one metal beat predicting none, though for electrons only narrowly without the gaps of over 5 eV, but those between two metals on one substrate didn't: they were 0.44 eV off against 0.38, though 70% of those measured at 0.2 eV or more had the right sign. The works were compared with those of 62 pairs, mostly from liquid drops on ceramics or glass and then raised by 28% (the median by which the solid metals' calculated surface energies exceed their liquids' measured surface tensions), and were 0.76 J/m² too high on average, most of all on nitrides, SiC and diamond, and their differences were worse than predicting none (1.04 against 0.54 J/m²). The dipole is unchecked. Where two metals' barriers were calculated to differ by 0.65 eV or more, the measured difference was typically a third of that, so a ranking of metals is the calculation's, and may not hold in real contacts. The 25 electron barriers that were calculated at 0.6 eV or less, with 1.5 eV or more for holes, were 0.5 eV too low on average. About a fifth of the library was added after this comparison: most of its magnets, ordered alloys and semimetals, every crystal of over 24 atoms, and those with Pr, Nd or a noble gas. Eleven electron barriers with those metals, seven of them Cr's, were then 0.77 eV off, or 0.43 without Cr on BN, which was 2.2 eV too low. Three more were stopped unfinished.", "properties": {"electron barrier": {"bar": "missed, with an error in a change of substrate of 0.63 eV, against a bar of 0.40 and 1.31 for predicting no change", "least_change_taken_as_resolved": "0.65 eV"}, "hole barrier": {"bar": "missed, with an error in a change of substrate of 0.80 eV, against a bar of 0.40 and 1.71 for predicting no change", "least_change_taken_as_resolved": "0.8 eV"}}, "failed": {"a barrier's change between two metals on one substrate": "an error of 0.44 eV, against a bar of 0.40 and 0.38 for predicting no change", "work of separation": "an error in a change of 1.04 J/m², against a bar of 0.45 and 0.54 for predicting no change"}}, "known_limit": "Against measurements of liquid metals on crystals with a gap, this method's works of separation did worse than predicting no change. They are those of ideal, clean faces, and can be many times the measured ones, above all on diamond, SiC and nitrides.", "warnings": ["Nothing tests how far the two crystals would react in time, or whether this interface could be grown. Other faces, endings or oxygen contents can give very different values."], "caution": "Some of these results are doubtful; see the notes after them.", "substrate": {"formula": "SrSb2O6", "space_group": "P-31m", "lattice_lengths_A": [5.286, 5.286, 5.347], "face": "(11-20)", "cells_in_the_ending": 1, "outer_planes_before_relaxing": "O₂, O at 0.3 Å, SrSb₂ at 1.0 Å, O at 1.6 Å", "on_the_relaxed_bare_face": "each element's outermost atom lies at a depth of 0.0 Å for O, 1.0 Å for Sr and 1.1 Å for Sb", "hse06_gap_eV": 4.86, "r2scan_rvv10_gap_without_spin_orbit_coupling_eV": 3.7, "spin_orbit_coupling_included": true, "bare_ionisation_energy_eV": 8.85, "bare_electron_affinity_eV": 3.99}, "film": {"formula": "Zr2Ni", "space_group": "I4/mcm", "lattice_lengths_A": [6.451, 6.451, 5.235], "face": "(110)", "cells_in_the_ending": 1, "outer_planes_before_relaxing": "Zr₂, Zr at 1.5 Å, Ni₂ at 2.3 Å", "on_the_relaxed_bare_face": "each element's outermost atom lies at a depth of 0.0 Å for Zr and 2.0 Å for Ni", "note": "The lattice lengths are the unstrained crystal's, and the bare levels the strained film's.", "bare_work_function_eV": 3.52}, "fit": "2 cells of Zr₂Ni(110) on 1 of SrSb₂O₆(11-20), with [1-1-1] along [0001], in 49.0 Å² and 99 atoms; the film is strained by +1.8% and +0.8% in the plane and −1.4% along its normal", "values": {"electron_barrier_eV": 0.74, "hole_barrier_eV": 4.11, "work_of_separation_J_per_m2": 4.46, "shortest_distance_across_A": 2.0, "interface_dipole_eV": -1.21}, "standard_errors": {}, "definitions": {"electron_barrier_eV": "The substrate's conduction edge less the Fermi level.", "hole_barrier_eV": "The Fermi level less the substrate's valence edge.", "work_of_separation_J_per_m2": "The energy to part the interface into two relaxed slabs, with the film still strained.", "shortest_distance_across_A": "The shortest distance between an atom of the substrate and one of the film.", "interface_dipole_eV": "How far joining raises the film's levels against the substrate's, from where a common vacuum level puts them."}, "search": ["the learned potential PET-MAD, with D3's dispersion, relaxed 32 placings of 2 pairs of endings, and has a work of separation of 4.67 J/m² for this one", "SrSb₂O₆ ends, before relaxing and in one cell of its face, in O₂, O at 0.3 Å, SrSb₂ at 1.0 Å, O at 1.6 Å", "Zr₂Ni ends, before relaxing and in one cell of its face, in Zr₂, Zr at 1.5 Å, Ni₂ at 2.3 Å"], "other_endings": ["in the same DFT with Zr₂Ni ending in Zr, Ni₂ at 0.8 Å, Zr at 1.6 Å, which ranks 0.65 J/m² behind: electron barrier 0.56 eV, hole barrier 4.30 eV, dipole −0.92 eV and work of separation 3.81 J/m², with a bare work function of 3.63 eV for Zr₂Ni and Ni–O nearest across (its joined cell's furthest atom, of O, moved 2.53 Å; less sure, for a rearranged joined cell and the start of a reaction or of mixing)"], "bonding": "shortest distance across 2.00 Å (Zr–O, the film's atom first); contacts within 1.17 times their covalent radii and 0.7 Å of both atoms' shortest: Zr–O 18.4 per nm² at 2.00–2.32 Å, Zr–Sb 2.0 per nm² at 2.80 Å", "structure": {"cell_A": [[5.347, 0.0, 0.0], [0.0, 9.156, 0.0], [0.0, 0.0, 44.8]], "symbols": "O O O Sr Sb Sb O O O O O O Sr Sb Sb O O O O O O Sr Sb Sb O O O O O O Sr Sb Sb O O O O O O Sr Sb Sb O O O O O O Sr Sb Sb O O O O O O Sr Sb Sb O O O Zr Ni Ni Zr Zr Zr Zr Ni Ni Zr Zr Zr Zr Ni Ni Zr Zr Zr Zr Ni Ni Zr Zr Zr Zr Ni Ni Zr Zr Zr Zr Ni Ni Zr Zr Zr", "substrate_atoms": 63, "positions_from_the_learned_potential_A": [[1.59, 1.7, 6.7], [1.59, 7.45, 6.69], [1.15, 4.58, 7.28], [0.12, 9.15, 7.71], [2.3, 6.11, 7.76], [2.3, 3.04, 7.76], [3.58, 4.58, 8.02], [3.7, 7.31, 8.69], [3.7, 1.84, 8.69], [1.46, 6.31, 9.52], [1.46, 2.85, 9.52], [1.57, 9.15, 9.73], [5.22, 4.58, 10.28], [2.68, 1.53, 10.38], [2.68, 7.62, 10.38], [3.81, 9.15, 10.99], [3.79, 2.85, 11.38], [3.79, 6.3, 11.38], [1.57, 1.73, 12.04], [1.57, 7.43, 12.04], [1.57, 4.58, 12.38], [0.0, 9.16, 13.03], [2.67, 6.1, 13.03], [2.67, 3.05, 13.03], [3.78, 4.58, 13.68], [3.78, 7.43, 14.03], [3.78, 1.73, 14.03], [1.57, 6.3, 14.68], [1.57, 2.85, 14.68], [1.57, 9.16, 15.03], [0.0, 4.58, 15.68], [2.67, 1.53, 15.68], [2.67, 7.63, 15.68], [3.78, 9.16, 16.33], [3.78, 2.85, 16.67], [3.78, 6.3, 16.67], [1.57, 1.73, 17.32], [1.57, 7.43, 17.32], [1.57, 4.58, 17.67], [0.0, 9.16, 18.32], [2.67, 6.1, 18.32], [2.67, 3.05, 18.32], [3.78, 4.58, 18.97], [3.76, 7.44, 19.37], [3.76, 1.72, 19.38], [1.54, 6.27, 19.97], [1.55, 2.89, 19.97], [1.51, 0.01, 20.36], [5.32, 4.57, 20.98], [2.61, 1.56, 20.99], [2.6, 7.61, 20.98], [3.62, 9.16, 21.78], [3.71, 2.85, 22.05], [3.7, 6.31, 22.04], [1.39, 1.83, 22.57], [1.39, 7.34, 22.57], [1.64, 4.58, 23.31], [0.04, 0.01, 23.5], [2.59, 6.27, 23.76], [2.58, 2.88, 23.81], [4.43, 4.69, 25.72], [4.87, 7.83, 25.6], [4.91, 1.22, 25.69], [4.29, 2.26, 38.11], [1.61, 2.27, 37.48], [0.27, 4.56, 37.48], [0.27, 9.13, 36.67], [0.25, 3.01, 35.26], [2.98, 1.52, 35.26], [0.28, 9.13, 33.74], [0.28, 4.55, 32.97], [1.62, 2.26, 32.97], [4.29, 2.26, 32.21], [1.59, 0.72, 30.7], [4.31, 8.38, 30.71], [4.28, 2.29, 29.21], [1.57, 2.26, 28.39], [0.37, 4.53, 28.52], [0.26, 9.14, 27.36], [0.22, 3.06, 26.22], [2.94, 1.5, 26.3], [1.62, 6.84, 38.11], [4.29, 6.84, 37.48], [2.95, 9.13, 37.48], [2.95, 4.55, 36.67], [2.93, 7.58, 35.26], [0.3, 6.1, 35.26], [2.95, 4.55, 33.74], [2.95, 9.13, 32.97], [4.29, 6.84, 32.97], [1.62, 6.84, 32.21], [4.27, 5.29, 30.73], [1.66, 3.78, 30.73], [1.6, 6.85, 29.2], [4.28, 6.8, 28.49], [2.94, 9.14, 28.44], [2.99, 4.54, 27.41], [2.97, 7.63, 26.33], [0.34, 6.14, 26.35]], "relaxed_positions_A": [[1.59, 1.7, 6.7], [1.59, 7.45, 6.69], [1.15, 4.58, 7.28], [0.12, 9.15, 7.71], [2.3, 6.11, 7.76], [2.3, 3.04, 7.76], [3.58, 4.58, 8.02], [3.7, 7.31, 8.69], [3.7, 1.84, 8.69], [1.46, 6.31, 9.52], [1.46, 2.85, 9.52], [1.57, 9.15, 9.73], [5.22, 4.58, 10.28], [2.68, 1.53, 10.38], [2.68, 7.62, 10.38], [3.81, 9.15, 10.99], [3.79, 2.85, 11.38], [3.79, 6.3, 11.38], [1.57, 1.73, 12.04], [1.57, 7.43, 12.04], [1.57, 4.58, 12.38], [0.0, 9.16, 13.03], [2.67, 6.1, 13.03], [2.67, 3.05, 13.03], [3.78, 4.58, 13.68], [3.78, 7.43, 14.03], [3.78, 1.73, 14.03], [1.57, 6.3, 14.68], [1.57, 2.85, 14.68], [1.57, 9.16, 15.03], [0.0, 4.58, 15.68], [2.67, 1.53, 15.68], [2.67, 7.63, 15.68], [3.78, 9.16, 16.33], [3.78, 2.85, 16.67], [3.78, 6.3, 16.67], [1.57, 1.73, 17.32], [1.57, 7.43, 17.32], [1.57, 4.58, 17.67], [0.0, 9.16, 18.32], [2.67, 6.1, 18.32], [2.67, 3.05, 18.32], [3.78, 4.58, 18.97], [3.75, 7.45, 19.32], [3.76, 1.71, 19.32], [1.55, 6.29, 19.96], [1.55, 2.87, 19.94], [1.54, 0.01, 20.34], [5.33, 4.52, 21.01], [2.65, 1.57, 20.98], [2.64, 7.62, 20.96], [3.7, 9.15, 21.68], [3.75, 2.81, 22.01], [3.76, 6.33, 21.97], [1.43, 1.8, 22.52], [1.48, 7.4, 22.6], [1.71, 4.58, 23.13], [0.03, 0.05, 23.44], [2.65, 6.22, 23.72], [2.56, 2.87, 23.86], [4.47, 4.81, 25.84], [5.02, 7.86, 25.62], [4.97, 1.2, 25.72], [4.34, 2.31, 38.06], [1.66, 2.31, 37.44], [0.32, 4.6, 37.43], [0.32, 9.17, 36.63], [0.3, 3.05, 35.21], [3.02, 1.56, 35.22], [0.32, 9.17, 33.69], [0.33, 4.59, 32.93], [1.66, 2.3, 32.93], [4.34, 2.31, 32.16], [1.62, 0.78, 30.66], [4.36, 8.44, 30.65], [4.3, 2.3, 29.21], [1.6, 2.32, 28.34], [0.4, 4.54, 28.53], [0.3, 9.21, 27.4], [0.23, 3.08, 26.1], [2.98, 1.55, 26.29], [1.66, 6.89, 38.06], [4.33, 6.89, 37.44], [2.99, 9.18, 37.43], [2.99, 4.59, 36.63], [2.97, 7.63, 35.21], [0.35, 6.14, 35.22], [3.0, 4.59, 33.69], [3.0, 9.17, 32.93], [4.34, 6.88, 32.93], [1.66, 6.88, 32.16], [4.31, 5.33, 30.69], [1.72, 3.83, 30.67], [1.7, 6.88, 29.2], [4.36, 6.83, 28.51], [2.97, 9.18, 28.42], [3.07, 4.54, 27.48], [3.09, 7.62, 26.36], [0.47, 6.2, 26.41]], "largest_force_eV_per_A": 0.058}, "notes_on_the_results": {"warnings": ["The joined cell has rearranged, moving an atom of O in SrSb₂O₆ by 1.7 Å, and another search could end elsewhere.", "The crystals have begun to react or mix, and the values include that. These atoms have lost at least half of their shortest bonds to their own crystal, and are bonded to the other: 3 O of SrSb₂O₆ (from Sb to Zr)."]}, "run_times": ["structure search with the learned potential PET-MAD and D3 (99 atoms): 202 s on 16 vCPUs (Intel Xeon).", "r²SCAN+rVV10 potentials and edges of a bulk crystal in our DFT code (9 atoms): 5 s on 16 vCPUs (AMD EPYC).", "HSE06 band edges of a bulk crystal in our DFT code (9 atoms): 9 s on 16 vCPUs (AMD EPYC).", "r²SCAN+rVV10 relaxation of a slab in our DFT code, 5 runs (36 to 99 atoms): 32 to 761 s each on 16 vCPUs (AMD EPYC, Intel Xeon).", "r²SCAN+rVV10 single point of a slab in our DFT code, 5 runs (36 to 99 atoms): 62 to 474 s each on 16 vCPUs (Intel Xeon)."]}